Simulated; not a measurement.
{"formula": "Zr12AlSn3", "space_group": "P4/mmm", "property": "magnetic ground state among collinear orders", "method": {"name": "r²SCAN", "program": "dft", "known_error": "On metals with no moment on V to Ni or in an f shell in our tests, it told rightly whether a magnet has a net moment or is an antiferromagnet in 4 of 7, gave moments to 7 of 18 that have no magnetic order, and made weak magnets' moments several times too large. Its competing phases and elements may have used any of our builds. Put on one zero, their energies agreed within 0.13 meV per atom in nine of ten, but about one magnetic run in fifty ended in another state."}, "notes": ["The values leave out spin–orbit coupling."], "values": {"magnetic_order": "none", "kind_of_order_is_decided_in_this_method": true, "net_moment_μB_per_formula_unit": 0.0}, "structure": {"cell": {"a": 4.435, "c": 17.873}, "sites": [["Zr", "1a", 0, 0, 0], ["Zr", "1b", 0, 0, 0.5], ["Zr", "2g", 0, 0, 0.2463], ["Zr", "4i", 0, 0.5, 0.1202], ["Zr", "4i", 0, 0.5, 0.373], ["Al", "1c", 0.5, 0.5, 0], ["Sn", "1d", 0.5, 0.5, 0.5], ["Sn", "2h", 0.5, 0.5, 0.2483]], "relaxed_in": "r²SCAN", "starting_structure": "a guess, made by putting other elements into another crystal's structure, and relaxing or resizing it with learned potentials"}, "ground_state": {"method": "r²SCAN", "program": "dft", "energy_above_hull_meV_per_atom": 32}, "notes_on_the_results": {"notes": ["No lower state came from starting with parallel or opposed spins."]}}